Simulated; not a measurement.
{"material": "amorphous Si₈₁H₁₉ at 1.460 g/cm³", "nominal_atomic_percent": {"H": 19.0, "Si": 81.0}, "how_its_cells_were_made": "Learned potentials, and not DFT, cooled six melts of 100 to 160 atoms. What became of them is those potentials' outcome in so small a cell, and needn't hold for a real film.", "remarks": ["Some of these results are doubtful; see the notes after them."], "no_result": "Its thermal conductivity was to be calculated by the theory of Allen and Feldman, in r²SCAN+rVV10 by the DFT code. Our mean needs 3 amorphous cells with a value, and it had 0.", "notes_on_the_results": {"remarks": ["At this density 6 of the 6 melts ended with a large hole, or with no network that runs through the cell in all three directions, and are left out."]}}